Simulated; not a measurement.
{"formula": "ScNiAlN", "space_group": "P4/nmm", "property": "orbital make-up of the electronic states", "method": {"name": "r²SCAN, with Löwdin's projections of the states", "program": "our DFT code", "known_error": "In our tests on 61 crystals, our DFT code and VASP agreed within 0.05 eV on a centre and 1 point on a share nine times in ten, but another choice of orbitals often changes a share by 10 to 60% of itself, and typically moves a centre by 0.1 eV, or by 0.3 for an early metal's d and 0.7 for a metal's p."}, "notes": ["Our DFT code projects the states on free atoms' orbitals, made orthogonal by Löwdin's method, and our own script averages over energy, so counts and shares are approximate.", "A shell's centre is the mean energy of the middle 80% of its filled states, over all its element's atoms, and its marks are the means around their 10% and 90% points. Its count includes its share of the bonds, so a formally empty shell has one too.", "What a shell has below the lowest energy that is counted, as in the 2s bands of N, O and F, is left out, so its count can be short.", "Energies are from the Fermi level, and states are counted down to −12 eV. A shell may have gaps between its marks, so its centre is a mean and needn't be a level. Weight in a distant band can pull a mark far out, and the centre too.", "Densities of states are of both spins, and are converged to about 5%, except beside narrow peaks and in dips. Those at the Fermi level are averaged over about 0.1 eV, so beside a steep edge they take in its tail.", "The rest of the states lies in shells that aren't named, such as most elements' outer s, or in no orbital, as between the atoms. Most metals' empty p shells aren't projected on, so their neighbours' counts and shares take in part of that weight.", "The d shell of Sc is wide enough to take in part of the neighbours' states, so its weight in the filled states and at the Fermi level can be too high."], "caution": "The crystal's structure or ground state is in some doubt; see the notes after the results.", "values": {"filled_shells": {"Sc 3d": {"electrons_per_atom": 1.6, "centre_eV": -3.65, "lower_mark_eV": -6.3, "upper_mark_eV": -0.4}, "Ni 3d": {"electrons_per_atom": 8.9, "centre_eV": -2.04, "lower_mark_eV": -3.7, "upper_mark_eV": -0.7}, "Al 3p": {"electrons_per_atom": 2.0, "centre_eV": -3.81, "lower_mark_eV": -6.8, "upper_mark_eV": -1.0}, "N 2p": {"electrons_per_atom": 4.3, "centre_eV": -4.72, "lower_mark_eV": -6.4, "upper_mark_eV": -3.2}}, "states_at_the_fermi_level_per_eV_per_atom": 0.35, "mean_states_per_eV_per_atom_in_ranges_from_the_fermi_level": {"−1.5 to 0 eV": 0.69, "−0.3 to 0 eV": 0.44, "0 to 0.3 eV": 0.37, "0 to 1.5 eV": 0.36}, "shares_at_the_fermi_level_percent": {"Ni 3d": 40, "Sc 3d": 27, "Al 3p": 14, "N 2p": 4, "the rest": 15}, "states_at_the_fermi_level_per_eV_per_atom_of_its_element": {"Sc 3d": 0.37, "Ni 3d": 0.56, "Al 3p": 0.2, "N 2p": 0.053}}, "structure": {"origin_choice": 2, "cell": {"a": 3.351, "c": 9.131}, "sites": [["Sc", "2c", 0.25, 0.25, 0.3838], ["Ni", "2a", 0.75, 0.25, 0], ["Al", "2c", 0.25, 0.25, 0.8211], ["N", "2c", 0.25, 0.25, 0.6145]], "relaxed_in": "r²SCAN", "starting_structure": "a guess, made by putting other elements into a structure that a learned potential had relaxed, and scaling its cell"}, "ground_state": {"method": "r²SCAN", "program": "our DFT code", "energy_above_hull_meV_per_atom": 380, "magnetic_order": "none"}, "notes_on_the_results": {"notes": ["Within 1.5 eV of the Fermi level the density of states, per eV and atom and averaged over about 0.1 eV, is highest (1.20) at −1.00 eV. It stays above half of that from −1.23 to −0.68 eV. Within 1.5 eV of the Fermi level it is lowest (0.23) at +0.55 eV.", "The remaining notes are on the crystal's structure and ground state.", "The crystal's relaxation moved far from the starting structure."]}, "run_times": {"this_property": ["Our DFT code, r²SCAN single point with density of states (8 atoms, 484 k-points, 3,200-point k-mesh for the density of states): 13 s on 16 vCPUs (AMD EPYC)."]}}